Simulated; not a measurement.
{"material": "P6₃/mmc Pt₂Si₃(0001) on R-3m RbSmS₂(10-14)", "family": "metals on semiconductors and insulators", "design": {"substrate": "RbSmS2", "film": "Pt2Si3", "fit": 1}, "method": "One abrupt interface between two stoichiometric slabs in vacuum, at 0 K, with the film strained to the substrate. Indices are on the axes of each space group's standard setting. Each crystal was relaxed beforehand in r²SCAN+rVV10 in VASP. The learned potential PET-MAD ranked its faces and endings, and with D3 chose the arrangement, and but for magnetic metals and some other magnets set the film's thinning and inner displacements and each slab's far face, which DFT holds as they are. r²SCAN+rVV10 in our DFT code (PAW, 480 eV, dipole correction) relaxed up to 6 Å on each side of the interface, and the same atoms of each slab alone, for up to three pairs of endings. The values are those of the pair with the highest work of separation less the cost of its two cuts, which is the potential's less what the bare slabs gain in DFT. Band edges are those of the unstrained bulk crystals in HSE06, plus any spin–orbit shift from r²SCAN in VASP, lined up by the atoms' potentials in each slab's middle, and followed to the interface along any field there.", "check_against_measurements": {"summary": "The barriers were compared with published measurements on 249 pairs, whatever face was measured and with a pair's two barriers related by its measured gap, and were 0.45 eV off for electrons and 0.53 for holes (root mean square), with the largest misses on wide gaps. Their differences between two substrates under one metal beat predicting none, though for electrons only narrowly without the gaps of over 5 eV, but those between two metals on one substrate didn't: they were 0.44 eV off against 0.38, though 70% of those measured at 0.2 eV or more had the right sign. The works were compared with those of 62 pairs, mostly from liquid drops on ceramics or glass and then raised by 28% (the median by which the solid metals' calculated surface energies exceed their liquids' measured surface tensions), and were 0.76 J/m² too high on average, most of all on nitrides, SiC and diamond, and their differences were worse than predicting none (1.04 against 0.54 J/m²). The dipole is unchecked. Where two metals' barriers were calculated to differ by 0.65 eV or more, the measured difference was typically a third of that, so a ranking of metals is the calculation's, and may not hold in real contacts. The 25 electron barriers that were calculated at 0.6 eV or less, with 1.5 eV or more for holes, were 0.5 eV too low on average. About a fifth of the library was added after this comparison: most of its magnets, ordered alloys and semimetals, every crystal of over 24 atoms, and those with Pr, Nd or a noble gas. Eleven electron barriers with those metals, seven of them Cr's, were then 0.77 eV off, or 0.43 without Cr on BN, which was 2.2 eV too low. Three more were stopped unfinished.", "properties": {"electron barrier": {"bar": "missed, with an error in a change of substrate of 0.63 eV, against a bar of 0.40 and 1.31 for predicting no change", "least_change_taken_as_resolved": "0.65 eV"}, "hole barrier": {"bar": "missed, with an error in a change of substrate of 0.80 eV, against a bar of 0.40 and 1.71 for predicting no change", "least_change_taken_as_resolved": "0.8 eV"}}, "failed": {"a barrier's change between two metals on one substrate": "an error of 0.44 eV, against a bar of 0.40 and 0.38 for predicting no change", "work of separation": "an error in a change of 1.04 J/m², against a bar of 0.45 and 0.54 for predicting no change"}}, "known_limit": "Against measurements of liquid metals on crystals with a gap, this method's works of separation did worse than predicting no change. They are those of ideal, clean faces, and can be many times the measured ones, above all on diamond, SiC and nitrides. Where our DFT code holds a lanthanide's 4f shell in the core, it uses pslibrary's PAW files with an added f projector. That projector was set by agreement with VASP, so a repeat in VASP isn't wholly independent.", "warnings": ["The 4f electrons of Sm are held in the core, as for a trivalent atom, by pslibrary's PAW files with an added f projector that was set by agreement with VASP.", "Nothing tests how far the two crystals would react in time, or whether this interface could be grown. Other faces, endings or oxygen contents can give very different values."], "substrate": {"formula": "RbSmS2", "space_group": "R-3m", "lattice_lengths_A": [4.138, 4.138, 22.897], "face": "(10-14)", "cells_in_the_ending": 1, "outer_planes_before_relaxing": "RbSmS, S at 0.4 Å", "on_the_relaxed_bare_face": "each element's outermost atom lies at a depth of 0.0 Å for Rb, 0.0 Å for S and 0.4 Å for Sm", "hse06_gap_eV": 3.09, "r2scan_rvv10_gap_without_spin_orbit_coupling_eV": 2.55, "spin_orbit_coupling_included": true, "bare_ionisation_energy_eV": 5.21, "bare_electron_affinity_eV": 2.12}, "film": {"formula": "Pt2Si3", "space_group": "P6_3/mmc", "lattice_lengths_A": [3.903, 3.903, 12.003], "face": "(0001)", "cells_in_the_ending": 1, "outer_planes_before_relaxing": "Si, Pt at 0.9 Å, Si at 2.2 Å", "on_the_relaxed_bare_face": "each element's outermost atom lies at a depth of 0.0 Å for Si and 1.8 Å for Pt", "note": "The lattice lengths are the unstrained crystal's, and the bare levels the strained film's.", "bare_work_function_eV": 4.35}, "fit": "12 cells of Pt₂Si₃(0001) on 4 of RbSmS₂(10-14), with [5-1-40] along [3-2-1-1], in 149.1 Å² and 216 atoms; the film is strained by −1.8% and −4.2% in the plane and +2.4% along its normal", "values": {"electron_barrier_eV": 0.79, "hole_barrier_eV": 2.3, "work_of_separation_J_per_m2": 0.92, "shortest_distance_across_A": 2.18, "interface_dipole_eV": 1.44}, "standard_errors": {}, "definitions": {"electron_barrier_eV": "The substrate's conduction edge less the Fermi level.", "hole_barrier_eV": "The Fermi level less the substrate's valence edge.", "work_of_separation_J_per_m2": "The energy to part the interface into two relaxed slabs, with the film still strained.", "shortest_distance_across_A": "The shortest distance between an atom of the substrate and one of the film.", "interface_dipole_eV": "How far joining raises the film's levels against the substrate's, from where a common vacuum level puts them."}, "search": ["the learned potential PET-MAD, with D3's dispersion, relaxed 48 placings of 3 pairs of endings, and has a work of separation of 0.88 J/m² for this one", "RbSmS₂ ends, before relaxing and in one cell of its face, in RbSmS, S at 0.4 Å", "Pt₂Si₃ ends, before relaxing and in one cell of its face, in Si, Pt at 0.9 Å, Si at 2.2 Å", "the potential has no spin, and was given Y in place of Sm"], "other_endings": ["in the same DFT with Pt₂Si₃ ending in Pt, Si at 0.9 Å, Si at 2.4 Å, which ranks 0.18 J/m² behind: electron barrier 0.80 eV, hole barrier 2.29 eV, dipole +1.79 eV and work of separation 0.97 J/m², with a bare work function of 4.72 eV for Pt₂Si₃ and Si–S nearest across (its joined cell's furthest atom, of Si, moved 1.76 Å; less sure, for a rearranged joined cell, a rearranged bare slab and the start of a reaction or of mixing)", "in the same DFT with Pt₂Si₃ ending in Si, Pt at 1.4 Å, Si at 2.2 Å, which ranks 0.26 J/m² behind: electron barrier 0.77 eV, hole barrier 2.32 eV, dipole +1.07 eV and work of separation 0.93 J/m², with a bare work function of 3.96 eV for Pt₂Si₃ and Si–S nearest across (its joined cell's furthest atom, of Si, moved 0.69 Å)"], "bonding": "shortest distance across 2.18 Å (Si–S, the film's atom first); contacts within 1.17 times their covalent radii and 0.7 Å of both atoms' shortest: Si–S 4.0 per nm² at 2.18–2.40 Å, Si–Sm 2.7 per nm² at 2.76–3.03 Å, Pt–Sm 2.0 per nm² at 3.12–3.37 Å, Si–Rb 2.7 per nm² at 3.21–3.45 Å, Pt–Rb 4.0 per nm² at 3.53–4.01 Å", "structure": {"cell_A": [[4.138, 9.005, 0.0], [-12.415, 9.005, 0.0], [0.0, 0.0, 43.2]], "symbols": "S Rb Sm S S Rb Sm S S Rb Sm S S Rb Sm S S Rb Sm S S Rb Sm S S Rb Sm S S Rb Sm S S Rb Sm S S Rb Sm S S Rb Sm S S Rb Sm S S Rb Sm S S Rb Sm S S Rb Sm S S Rb Sm S S Rb Sm S S Rb Sm S S Rb Sm S S Rb Sm S S Rb Sm S S Rb Sm S S Rb Sm S S Rb Sm S Si Pt Si Pt Si Si Pt Si Pt Si Si Pt Si Pt Si Si Pt Si Pt Si Si Pt Si Pt Si Si Pt Si Pt Si Si Pt Si Pt Si Si Pt Si Pt Si Si Pt Si Pt Si Si Pt Si Pt Si Si Pt Si Pt Si Si Pt Si Pt Si Si Pt Si Pt Si Si Pt Si Pt Si Si Pt Si Pt Si Si Pt Si Pt Si Si Pt Si Pt Si Si Pt Si Pt Si Si Pt Si Pt Si Si Pt Si Pt Si Si Pt Si Pt Si Si Pt Si Pt Si Si Pt Si Pt Si Si Pt Si Pt Si", "substrate_atoms": 96, "positions_from_the_learned_potential_A": [[-8.27, 11.27, 7.5], [-10.34, 8.54, 7.48], [-6.21, 12.98, 7.92], [-4.14, 14.89, 7.92], [-6.21, 13.09, 10.55], [-8.28, 10.41, 10.65], [-8.28, 14.99, 10.66], [-10.35, 7.82, 10.88], [-8.28, 14.9, 13.43], [-6.21, 12.3, 13.65], [-10.35, 7.8, 13.65], [-4.14, 9.71, 13.86], [-10.35, 7.79, 16.47], [-8.28, 14.21, 16.68], [-8.28, 9.7, 16.68], [-6.21, 11.61, 16.9], [-8.29, 9.68, 19.38], [-6.19, 16.04, 19.63], [-6.21, 11.57, 19.59], [-4.13, 13.37, 19.98], [-6.25, 11.38, 22.24], [-8.22, 8.85, 22.45], [-8.12, 13.24, 22.72], [-6.13, 15.36, 22.84], [-4.14, 11.27, 7.5], [-6.2, 8.54, 7.48], [-2.07, 12.98, 7.92], [-4.14, 5.89, 7.92], [-2.07, 13.09, 10.55], [-4.14, 10.41, 10.65], [-4.14, 14.99, 10.66], [-6.21, 7.82, 10.88], [-4.14, 14.9, 13.43], [-2.07, 12.3, 13.65], [-6.21, 7.8, 13.65], [-0.0, 9.71, 13.86], [-6.21, 7.79, 16.47], [-4.14, 14.21, 16.68], [-4.14, 9.7, 16.68], [-2.07, 11.61, 16.9], [-4.15, 9.65, 19.41], [-6.22, 6.98, 19.62], [-2.11, 11.5, 19.64], [-4.21, 4.32, 20.04], [-2.27, 11.29, 22.59], [-4.36, 8.79, 22.57], [-4.34, 13.21, 22.76], [-6.33, 5.95, 22.72], [0.0, 2.27, 7.5], [2.07, 8.54, 7.48], [-10.35, 12.98, 7.92], [-8.27, 14.89, 7.92], [-10.34, 13.09, 10.55], [0.0, 1.41, 10.65], [-0.0, 5.98, 10.66], [2.07, 7.82, 10.88], [0.0, 5.89, 13.43], [-10.35, 12.3, 13.65], [2.07, 7.8, 13.65], [-8.28, 9.71, 13.86], [2.07, 7.79, 16.47], [0.0, 5.2, 16.68], [0.0, 0.7, 16.68], [-10.35, 11.61, 16.9], [0.03, 0.71, 19.42], [2.12, 7.07, 19.68], [-10.3, 11.56, 19.61], [-8.26, 13.42, 19.92], [-10.23, 11.48, 22.47], [-12.25, 8.93, 22.57], [0.13, 4.28, 22.61], [2.32, 6.14, 22.87], [0.0, 11.27, 7.5], [-2.06, 8.54, 7.48], [-2.07, 3.98, 7.92], [0.0, 5.89, 7.92], [-2.07, 4.09, 10.55], [0.0, 10.41, 10.65], [-4.14, 5.98, 10.66], [-2.07, 7.82, 10.88], [-4.14, 5.89, 13.43], [-2.07, 3.3, 13.65], [-2.07, 7.8, 13.65], [-0.0, 0.71, 13.86], [-2.07, 7.79, 16.47], [-4.14, 5.2, 16.68], [0.0, 9.7, 16.68], [-2.07, 2.61, 16.9], [-0.01, 9.67, 19.46], [-2.09, 7.04, 19.64], [-2.07, 2.56, 19.66], [0.05, 4.45, 19.91], [-1.94, 2.54, 22.34], [0.14, 8.89, 22.79], [-4.09, 4.18, 22.81], [-2.23, 6.31, 22.78], [-8.17, 12.88, 35.72], [-9.45, 11.1, 34.92], [-10.38, 13.07, 33.57], [-9.45, 11.09, 32.16], [-8.17, 12.86, 31.2], [-9.36, 11.13, 29.77], [-8.13, 12.86, 28.65], [-10.46, 13.07, 27.12], [-8.35, 12.89, 25.82], [-9.79, 11.07, 25.15], [-8.51, 9.12, 35.72], [-9.79, 7.35, 34.92], [-10.73, 9.32, 33.57], [-9.79, 7.33, 32.16], [-8.52, 9.11, 31.2], [-9.76, 7.4, 29.74], [-8.53, 9.18, 28.72], [-10.79, 9.35, 27.15], [-8.66, 9.06, 25.89], [-5.82, 16.15, 25.01], [-4.72, 14.38, 35.72], [-6.0, 12.6, 34.92], [-6.93, 14.57, 33.57], [-6.0, 12.59, 32.16], [-4.72, 14.36, 31.2], [-6.04, 12.67, 29.76], [-4.82, 14.42, 28.73], [-6.81, 14.53, 27.08], [-4.43, 14.4, 25.96], [-6.04, 12.7, 25.17], [-5.06, 10.62, 35.72], [-6.34, 8.85, 34.92], [-7.28, 10.82, 33.57], [-6.35, 8.83, 32.16], [-5.07, 10.61, 31.2], [-6.41, 8.9, 29.75], [-5.19, 10.69, 28.79], [-7.27, 10.91, 27.0], [-4.96, 10.76, 26.0], [-6.34, 8.91, 25.33], [-5.41, 6.87, 35.72], [-6.69, 5.1, 34.92], [-7.62, 7.07, 33.57], [-6.69, 5.08, 32.16], [-5.41, 6.86, 31.2], [-6.77, 5.06, 29.71], [-5.54, 6.9, 28.79], [-7.44, 7.22, 27.15], [-4.98, 7.06, 25.99], [-6.48, 5.68, 24.88], [-1.62, 12.12, 35.72], [-2.9, 10.35, 34.92], [-3.83, 12.32, 33.57], [-2.9, 10.34, 32.16], [-1.62, 12.11, 31.2], [-2.98, 10.3, 29.73], [-1.72, 12.03, 28.75], [-3.82, 12.45, 27.47], [-1.68, 12.66, 25.98], [-2.83, 10.97, 24.8], [-1.96, 8.37, 35.72], [-3.24, 6.6, 34.92], [-4.18, 8.57, 33.57], [-3.24, 6.58, 32.16], [-1.96, 8.36, 31.2], [-3.29, 6.58, 29.7], [-1.96, 8.35, 28.73], [-4.23, 8.72, 27.77], [-2.76, 8.88, 25.88], [-2.8, 6.68, 24.87], [-2.31, 4.62, 35.72], [-3.58, 2.85, 34.92], [-4.52, 4.82, 33.57], [-3.59, 2.83, 32.16], [-2.31, 4.61, 31.2], [-3.64, 2.75, 29.71], [-2.33, 4.54, 28.8], [-4.58, 4.94, 27.79], [-2.92, 4.63, 26.04], [0.34, 11.6, 25.13], [1.49, 9.87, 35.72], [0.21, 8.1, 34.92], [-0.73, 10.07, 33.57], [0.21, 8.08, 32.16], [1.48, 9.86, 31.2], [0.24, 8.07, 29.7], [1.63, 9.82, 28.86], [-1.16, 10.33, 27.03], [1.02, 9.65, 26.21], [-0.62, 7.92, 25.97], [1.14, 6.12, 35.72], [-0.14, 4.35, 34.92], [-1.07, 6.32, 33.57], [-0.14, 4.33, 32.16], [1.14, 6.11, 31.2], [-0.11, 4.28, 29.71], [1.28, 6.03, 28.86], [-0.99, 6.27, 27.83], [0.79, 6.02, 26.16], [-0.64, 4.31, 25.35], [0.8, 2.37, 35.72], [-0.48, 0.6, 34.92], [-1.42, 2.57, 33.57], [-0.48, 0.58, 32.16], [0.79, 2.35, 31.2], [-0.38, 0.61, 29.76], [0.96, 2.34, 28.79], [-1.8, 2.62, 27.13], [0.43, 2.32, 26.1], [3.28, 9.44, 25.55], [-7.82, 16.63, 35.72], [-9.1, 14.86, 34.92], [2.38, 7.82, 33.57], [-9.1, 14.84, 32.16], [-7.83, 16.61, 31.2], [-8.97, 14.83, 29.74], [-7.76, 16.67, 28.78], [2.33, 7.79, 27.35], [-7.97, 16.43, 26.04], [-9.54, 14.9, 25.04]], "relaxed_positions_A": [[-8.27, 11.27, 7.5], [-10.34, 8.54, 7.48], [-6.21, 12.98, 7.92], [-4.14, 14.89, 7.92], [-6.21, 13.09, 10.55], [-8.28, 10.41, 10.65], [-8.28, 14.99, 10.66], [-10.35, 7.82, 10.88], [-8.28, 14.9, 13.43], [-6.21, 12.3, 13.65], [-10.35, 7.8, 13.65], [-4.14, 9.71, 13.86], [-10.35, 7.79, 16.47], [-8.28, 14.21, 16.68], [-8.28, 9.7, 16.68], [-6.21, 11.61, 16.9], [-8.3, 9.65, 19.44], [-6.18, 16.04, 19.71], [-6.18, 11.6, 19.66], [-4.12, 13.43, 20.04], [-6.25, 11.28, 22.3], [-8.18, 8.85, 22.51], [-7.98, 13.29, 22.89], [-6.08, 15.49, 22.98], [-4.14, 11.27, 7.5], [-6.2, 8.54, 7.48], [-2.07, 12.98, 7.92], [-4.14, 5.89, 7.92], [-2.07, 13.09, 10.55], [-4.14, 10.41, 10.65], [-4.14, 14.99, 10.66], [-6.21, 7.82, 10.88], [-4.14, 14.9, 13.43], [-2.07, 12.3, 13.65], [-6.21, 7.8, 13.65], [0.0, 9.71, 13.86], [-6.21, 7.79, 16.47], [-4.14, 14.21, 16.68], [-4.14, 9.7, 16.68], [-2.07, 11.61, 16.9], [-4.13, 9.61, 19.45], [-6.21, 7.01, 19.68], [-2.1, 11.52, 19.71], [-4.18, 4.4, 20.04], [-2.23, 11.2, 22.66], [-4.39, 8.8, 22.64], [-4.31, 13.15, 23.01], [-6.36, 6.02, 22.82], [0.0, 2.27, 7.5], [2.07, 8.54, 7.48], [-10.35, 12.98, 7.92], [-8.27, 14.89, 7.92], [-10.34, 13.09, 10.55], [0.0, 1.41, 10.65], [-0.0, 5.98, 10.66], [2.07, 7.82, 10.88], [0.0, 5.89, 13.43], [-10.35, 12.3, 13.65], [2.07, 7.8, 13.65], [-8.28, 9.71, 13.86], [2.07, 7.79, 16.47], [0.0, 5.2, 16.68], [0.0, 0.7, 16.68], [-10.35, 11.61, 16.9], [0.06, 0.69, 19.48], [2.14, 7.09, 19.75], [-10.28, 11.59, 19.68], [-8.25, 13.48, 19.98], [-10.14, 11.44, 22.74], [-12.27, 8.96, 22.64], [0.18, 4.32, 22.86], [2.4, 6.23, 22.96], [0.0, 11.27, 7.5], [-2.06, 8.54, 7.48], [-2.07, 3.98, 7.92], [0.0, 5.89, 7.92], [-2.07, 4.09, 10.55], [0.0, 10.41, 10.65], [-4.14, 5.98, 10.66], [-2.07, 7.82, 10.88], [-4.14, 5.89, 13.43], [-2.07, 3.3, 13.65], [-2.07, 7.8, 13.65], [0.0, 0.71, 13.86], [-2.07, 7.79, 16.47], [-4.14, 5.2, 16.68], [0.0, 9.7, 16.68], [-2.07, 2.61, 16.9], [0.02, 9.65, 19.52], [-2.07, 7.05, 19.7], [-2.05, 2.6, 19.75], [0.08, 4.51, 20.04], [-1.89, 2.53, 22.46], [0.19, 8.94, 22.81], [-4.13, 4.22, 22.93], [-2.24, 6.42, 22.88], [-8.26, 12.97, 35.8], [-9.54, 11.2, 35.0], [-10.47, 13.17, 33.65], [-9.54, 11.18, 32.24], [-8.26, 12.95, 31.28], [-9.46, 11.13, 29.83], [-8.27, 12.86, 28.77], [-10.47, 13.19, 27.3], [-8.39, 13.04, 25.97], [-9.8, 11.23, 25.11], [-8.6, 9.22, 35.8], [-9.88, 7.44, 35.0], [-10.82, 9.41, 33.65], [-9.88, 7.43, 32.24], [-8.61, 9.2, 31.28], [-9.94, 7.4, 29.79], [-8.68, 9.12, 28.8], [-10.8, 9.48, 27.28], [-8.65, 9.24, 25.99], [-5.78, 16.24, 25.11], [-4.81, 14.47, 35.8], [-6.09, 12.7, 35.0], [-7.02, 14.67, 33.65], [-6.09, 12.68, 32.24], [-4.81, 14.45, 31.28], [-6.16, 12.7, 29.83], [-4.94, 14.42, 28.82], [-6.75, 14.61, 27.07], [-4.41, 14.48, 26.1], [-6.09, 12.81, 25.21], [-5.15, 10.72, 35.8], [-6.43, 8.95, 35.0], [-7.37, 10.91, 33.65], [-6.43, 8.93, 32.24], [-5.16, 10.7, 31.28], [-6.52, 8.94, 29.8], [-5.28, 10.74, 28.83], [-7.28, 11.09, 27.11], [-4.92, 10.86, 26.04], [-6.38, 9.12, 25.44], [-5.5, 6.97, 35.8], [-6.78, 5.19, 35.0], [-7.71, 7.16, 33.65], [-6.78, 5.18, 32.24], [-5.5, 6.95, 31.28], [-6.85, 5.13, 29.77], [-5.58, 6.96, 28.84], [-7.49, 7.31, 27.26], [-5.06, 7.28, 26.03], [-6.48, 5.77, 24.98], [-1.7, 12.22, 35.8], [-2.98, 10.45, 35.0], [-3.92, 12.41, 33.65], [-2.99, 10.43, 32.24], [-1.71, 12.2, 31.28], [-3.07, 10.39, 29.8], [-1.75, 12.09, 28.83], [-3.84, 12.51, 27.58], [-1.73, 12.73, 26.06], [-2.76, 10.97, 24.88], [-2.05, 8.47, 35.8], [-3.33, 6.69, 35.0], [-4.26, 8.66, 33.65], [-3.33, 6.68, 32.24], [-2.05, 8.45, 31.28], [-3.35, 6.66, 29.79], [-2.04, 8.44, 28.8], [-4.26, 8.81, 27.82], [-2.67, 8.89, 25.98], [-2.94, 6.75, 24.92], [-2.39, 4.71, 35.8], [-3.67, 2.94, 35.0], [-4.61, 4.91, 33.65], [-3.68, 2.92, 32.24], [-2.4, 4.7, 31.28], [-3.7, 2.87, 29.81], [-2.38, 4.64, 28.88], [-4.63, 5.0, 27.85], [-3.01, 4.72, 26.07], [0.3, 11.64, 25.17], [1.4, 9.97, 35.8], [0.12, 8.19, 35.0], [-0.82, 10.16, 33.65], [0.12, 8.18, 32.24], [1.4, 9.95, 31.28], [0.15, 8.18, 29.78], [1.53, 9.96, 28.94], [-1.12, 10.38, 27.18], [1.07, 9.77, 26.32], [-0.48, 8.09, 25.93], [1.05, 6.22, 35.8], [-0.22, 4.44, 35.0], [-1.16, 6.41, 33.65], [-0.23, 4.43, 32.24], [1.05, 6.2, 31.28], [-0.17, 4.35, 29.78], [1.17, 6.16, 28.92], [-1.07, 6.39, 27.87], [0.73, 6.12, 26.23], [-0.75, 4.44, 25.55], [0.71, 2.46, 35.8], [-0.57, 0.69, 35.0], [-1.51, 2.66, 33.65], [-0.57, 0.67, 32.24], [0.71, 2.45, 31.28], [-0.5, 0.72, 29.85], [0.88, 2.38, 28.86], [-1.81, 2.74, 27.24], [0.45, 2.48, 26.15], [3.32, 9.57, 25.64], [-7.91, 16.72, 35.8], [-9.19, 14.95, 35.0], [2.29, 7.91, 33.65], [-9.19, 14.93, 32.24], [-7.92, 16.71, 31.28], [-9.08, 14.88, 29.81], [-7.96, 16.77, 28.88], [2.31, 7.87, 27.43], [-7.93, 16.57, 26.16], [-9.56, 15.05, 25.15]], "largest_force_eV_per_A": 0.053}, "run_times": ["structure search with the learned potential PET-MAD and D3 (216 atoms): 534 s on 16 vCPUs (AMD EPYC).", "r²SCAN+rVV10 potentials and edges of a bulk crystal in our DFT code (4 atoms): 11 s on 16 vCPUs (AMD EPYC).", "HSE06 band edges of a bulk crystal in our DFT code (4 atoms): 29 s on 16 vCPUs (AMD EPYC).", "r²SCAN+rVV10 relaxation of a slab in our DFT code, 7 runs (96 to 216 atoms): 127 to 2,373 s each on 16 vCPUs (AMD EPYC, Intel Xeon).", "r²SCAN+rVV10 single point of a slab in our DFT code, 7 runs (96 to 216 atoms): 103 to 1,016 s each on 16 vCPUs (Intel Xeon)."]}